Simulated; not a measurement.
{"material": "P4/mmm TiAl(101) on C2/c YNbO₄(22-1)", "family": "metals on semiconductors and insulators", "design": {"substrate": "YNbO4", "film": "TiAl", "fit": 1}, "method": "One abrupt interface between two stoichiometric slabs in vacuum, at 0 K, with the film strained to the substrate. Indices are on the axes of each space group's standard setting. Each crystal was relaxed beforehand in r²SCAN+rVV10 in VASP. The learned potential PET-MAD ranked its faces and endings, and with D3 chose the arrangement, and but for magnetic metals and some other magnets set the film's thinning and inner displacements and each slab's far face, which DFT holds as they are. r²SCAN+rVV10 in our DFT code (PAW, 480 eV, dipole correction) relaxed up to 6 Å on each side of the interface, and the same atoms of each slab alone, for up to three pairs of endings. The values are those of the pair with the highest work of separation less the cost of its two cuts, which is the potential's less what the bare slabs gain in DFT. Band edges are those of the unstrained bulk crystals in HSE06, plus any spin–orbit shift from r²SCAN in VASP, lined up by the atoms' potentials in each slab's middle, and followed to the interface along any field there.", "check_against_measurements": {"summary": "The barriers were compared with published measurements on 249 pairs, whatever face was measured and with a pair's two barriers related by its measured gap, and were 0.45 eV off for electrons and 0.53 for holes (root mean square), with the largest misses on wide gaps. Their differences between two substrates under one metal beat predicting none, though for electrons only narrowly without the gaps of over 5 eV, but those between two metals on one substrate didn't: they were 0.44 eV off against 0.38, though 70% of those measured at 0.2 eV or more had the right sign. The works were compared with those of 62 pairs, mostly from liquid drops on ceramics or glass and then raised by 28% (the median by which the solid metals' calculated surface energies exceed their liquids' measured surface tensions), and were 0.76 J/m² too high on average, most of all on nitrides, SiC and diamond, and their differences were worse than predicting none (1.04 against 0.54 J/m²). The dipole is unchecked. Where two metals' barriers were calculated to differ by 0.65 eV or more, the measured difference was typically a third of that, so a ranking of metals is the calculation's, and may not hold in real contacts. The 25 electron barriers that were calculated at 0.6 eV or less, with 1.5 eV or more for holes, were 0.5 eV too low on average. About a fifth of the library was added after this comparison: most of its magnets, ordered alloys and semimetals, every crystal of over 24 atoms, and those with Pr, Nd or a noble gas. Eleven electron barriers with those metals, seven of them Cr's, were then 0.77 eV off, or 0.43 without Cr on BN, which was 2.2 eV too low. Three more were stopped unfinished.", "properties": {"electron barrier": {"bar": "missed, with an error in a change of substrate of 0.63 eV, against a bar of 0.40 and 1.31 for predicting no change", "least_change_taken_as_resolved": "0.65 eV"}, "hole barrier": {"bar": "missed, with an error in a change of substrate of 0.80 eV, against a bar of 0.40 and 1.71 for predicting no change", "least_change_taken_as_resolved": "0.8 eV"}}, "failed": {"a barrier's change between two metals on one substrate": "an error of 0.44 eV, against a bar of 0.40 and 0.38 for predicting no change", "work of separation": "an error in a change of 1.04 J/m², against a bar of 0.45 and 0.54 for predicting no change"}}, "known_limit": "Against measurements of liquid metals on crystals with a gap, this method's works of separation did worse than predicting no change. They are those of ideal, clean faces, and can be many times the measured ones, above all on diamond, SiC and nitrides. Our DFT code often warns that a k-mesh, which is shifted off Γ, lacks the crystal's symmetry. For 107 bulk crystals with that warning, the HSE06 gaps were within 0.1 eV of VASP's. Its effect on the slabs is untested.", "warnings": ["Nothing tests how far the two crystals would react in time, or whether this interface could be grown. Other faces, endings or oxygen contents can give very different values."], "caution": "Some of these results are doubtful; see the notes after them.", "substrate": {"formula": "YNbO4", "space_group": "C2/c", "lattice_lengths_A": [7.042, 10.927, 5.073], "face": "(22-1)", "cells_in_the_ending": 1, "outer_planes_before_relaxing": "O, O₃ at 1.1 Å, Y₂Nb₂ at 1.7 Å, O₃ at 2.3 Å", "on_the_relaxed_bare_face": "each element's outermost atom lies at a depth of 0.0 Å for O, 1.7 Å for Nb and 1.8 Å for Y", "hse06_gap_eV": 5.18, "r2scan_rvv10_gap_without_spin_orbit_coupling_eV": 4.1, "spin_orbit_coupling_included": true, "bare_ionisation_energy_eV": 8.14, "bare_electron_affinity_eV": 2.95}, "film": {"formula": "TiAl", "space_group": "P4/mmm", "lattice_lengths_A": [2.806, 2.806, 4.061], "face": "(101)", "cells_in_the_ending": 1, "outer_planes_before_relaxing": "TiAl, TiAl at 2.3 Å", "on_the_relaxed_bare_face": "each element's outermost atom lies at a depth of 0.0 Å for Al and 0.1 Å for Ti", "note": "The lattice lengths are the unstrained crystal's, and the bare levels the strained film's.", "bare_work_function_eV": 4.4}, "fit": "7 cells of TiAl(101) on 2 of YNbO₄(22-1), with [12-1] along [102], in 98.8 Å² and 238 atoms; the film is strained by +1.7% and +0.1% in the plane and −0.2% along its normal", "values": {"electron_barrier_eV": 1.01, "hole_barrier_eV": 4.17, "work_of_separation_J_per_m2": 1.8, "shortest_distance_across_A": 1.87, "interface_dipole_eV": 0.43}, "standard_errors": {}, "definitions": {"electron_barrier_eV": "The substrate's conduction edge less the Fermi level.", "hole_barrier_eV": "The Fermi level less the substrate's valence edge.", "work_of_separation_J_per_m2": "The energy to part the interface into two relaxed slabs, with the film still strained.", "shortest_distance_across_A": "The shortest distance between an atom of the substrate and one of the film.", "interface_dipole_eV": "How far joining raises the film's levels against the substrate's, from where a common vacuum level puts them."}, "search": ["the learned potential PET-MAD, with D3's dispersion, relaxed 32 placings, and has a work of separation of 1.95 J/m² for this one", "YNbO₄ ends, before relaxing and in one cell of its face, in O, O₃ at 1.1 Å, Y₂Nb₂ at 1.7 Å, O₃ at 2.3 Å", "TiAl ends, before relaxing and in one cell of its face, in TiAl, TiAl at 2.3 Å", "TiAl's (101) is (111) on the fcc-like axes that are often used for it"], "other_endings": [], "bonding": "shortest distance across 1.87 Å (Al–O, the film's atom first); contacts within 1.17 times their covalent radii and 0.7 Å of both atoms' shortest: Al–O 2.0 per nm² at 1.87–1.99 Å, Ti–O 10.1 per nm² at 1.99–2.23 Å, Ti–Nb 1.0 per nm² at 2.80 Å, Al–Y 4.1 per nm² at 3.17–3.57 Å, Al–Nb 2.0 per nm² at 3.25–3.31 Å", "structure": {"cell_A": [[-0.169, 7.597, 0.0], [-13.0, 0.0, 0.0], [0.0, 0.0, 44.8]], "symbols": "O O O O Nb Y Y Nb O O O O O O O O Nb Y Y Nb O O O O O O O O Nb Y Y Nb O O O O O O O O Nb Y Y Nb O O O O O O O O Nb Y Y Nb O O O O O O O O Nb Y Y Nb O O O O O O O O Nb Y Y Nb O O O O O O O O Nb Y Y Nb O O O O O O O O Nb Y Y Nb O O O O O O O O Nb Y Y Nb O O O O O O O O Nb Y Y Nb O O O O O O O O Nb Y Y Nb O O O O O O O O Nb Y Y Nb O O O O O O O O Nb Y Y Nb O O O O Ti Al Ti Al Ti Al Ti Al Ti Al Ti Al Ti Al Ti Al Ti Al Ti Al Ti Al Ti Al Ti Al Ti Al Ti Al Ti Al Ti Al Ti Al Ti Al Ti Al Ti Al Ti Al Ti Al Ti Al Ti Al Ti Al Ti Al Ti Al Ti Al Ti Al Ti Al Ti Al Ti Al Ti Al Ti Al", "substrate_atoms": 168, "positions_from_the_learned_potential_A": [[-2.51, 3.93, 6.59], [-4.03, 6.43, 7.62], [-6.34, 4.36, 7.68], [-6.43, 0.14, 7.83], [-5.71, 6.06, 8.25], [-2.18, 0.16, 8.45], [-5.62, 2.3, 8.48], [-2.16, 4.06, 8.27], [-1.37, 2.32, 8.74], [-1.6, 5.82, 9.01], [-3.88, 3.67, 9.03], [-4.15, 0.77, 9.53], [-5.55, 5.78, 10.09], [-5.92, 2.64, 10.6], [-1.69, 0.52, 10.65], [-1.93, 3.99, 10.98], [-1.16, 2.29, 11.23], [-4.25, 4.2, 11.26], [-0.98, 6.06, 11.34], [-4.01, 0.39, 11.37], [-3.36, 6.29, 11.74], [-3.41, 2.11, 11.95], [-5.72, 0.11, 11.99], [-6.17, 4.56, 12.55], [-0.93, 2.01, 13.03], [-1.38, 6.5, 13.57], [-3.69, 4.44, 13.61], [-3.73, 0.3, 13.83], [-3.11, 6.18, 14.16], [-6.1, 0.49, 14.25], [-2.82, 2.39, 14.29], [-5.98, 4.29, 14.38], [-5.18, 2.57, 14.71], [-5.4, 6.04, 14.93], [-1.21, 3.98, 14.97], [-1.49, 0.87, 15.51], [-2.92, 5.91, 15.99], [-3.2, 2.8, 16.53], [-5.51, 0.74, 16.57], [-5.73, 4.2, 16.78], [-4.93, 2.49, 17.12], [-1.59, 4.39, 17.2], [-4.81, 6.29, 17.25], [-1.3, 0.6, 17.33], [-0.67, 6.48, 17.67], [-0.72, 2.34, 17.89], [-3.03, 0.28, 17.92], [-3.48, 4.77, 18.47], [-4.74, 2.22, 18.94], [-5.19, 6.7, 19.49], [-1.0, 4.64, 19.53], [-1.05, 0.51, 19.74], [-0.42, 6.39, 20.08], [-3.41, 0.69, 20.16], [-0.13, 2.59, 20.21], [-3.29, 4.5, 20.29], [-2.5, 2.78, 20.63], [-2.71, 6.24, 20.84], [-5.02, 4.18, 20.88], [-5.3, 1.07, 21.43], [-0.23, 6.11, 21.93], [-0.55, 3.03, 22.49], [-2.86, 0.93, 22.51], [-3.02, 4.43, 22.73], [-2.27, 2.69, 23.04], [-5.42, 4.61, 23.06], [-2.11, 6.5, 23.13], [-5.1, 0.83, 23.22], [-4.48, 6.69, 23.7], [-4.52, 2.58, 23.72], [-0.37, 0.47, 23.82], [-0.79, 5.11, 24.45], [-2.11, 2.39, 24.91], [-2.52, 6.95, 25.6], [-4.66, 4.85, 25.46], [-4.86, 0.8, 25.58], [-4.31, 6.66, 25.89], [-0.67, 0.87, 26.02], [-3.99, 2.84, 26.04], [-0.39, 4.65, 26.2], [-6.24, 2.89, 26.08], [-6.48, 6.42, 26.61], [-1.91, 4.19, 27.3], [-4.39, 6.94, 27.85], [-9.01, 3.93, 6.59], [-10.53, 6.43, 7.62], [-12.84, 4.36, 7.68], [-12.93, 0.14, 7.83], [-12.21, 6.06, 8.25], [-8.68, 0.16, 8.45], [-12.12, 2.3, 8.48], [-8.66, 4.06, 8.27], [-7.87, 2.32, 8.74], [-8.1, 5.82, 9.01], [-10.38, 3.67, 9.03], [-10.65, 0.77, 9.53], [-12.05, 5.78, 10.09], [-12.42, 2.64, 10.6], [-8.19, 0.52, 10.65], [-8.43, 3.99, 10.98], [-7.66, 2.29, 11.23], [-10.75, 4.2, 11.26], [-7.48, 6.06, 11.34], [-10.51, 0.39, 11.37], [-9.86, 6.29, 11.74], [-9.91, 2.11, 11.95], [-12.22, 0.11, 11.99], [-12.67, 4.56, 12.55], [-7.43, 2.01, 13.03], [-7.88, 6.5, 13.57], [-10.19, 4.44, 13.61], [-10.23, 0.3, 13.83], [-9.61, 6.18, 14.16], [-12.6, 0.49, 14.25], [-9.32, 2.39, 14.29], [-12.48, 4.29, 14.38], [-11.68, 2.57, 14.71], [-11.9, 6.04, 14.93], [-7.71, 3.98, 14.97], [-7.99, 0.87, 15.51], [-9.42, 5.91, 15.99], [-9.7, 2.8, 16.53], [-12.01, 0.74, 16.57], [-12.23, 4.2, 16.78], [-11.43, 2.49, 17.12], [-8.09, 4.39, 17.2], [-11.31, 6.29, 17.25], [-7.8, 0.6, 17.33], [-7.17, 6.48, 17.67], [-7.22, 2.34, 17.89], [-9.53, 0.28, 17.92], [-9.98, 4.77, 18.47], [-11.24, 2.22, 18.94], [-11.69, 6.7, 19.49], [-7.5, 4.64, 19.53], [-7.55, 0.51, 19.74], [-6.92, 6.39, 20.08], [-9.91, 0.69, 20.16], [-6.63, 2.59, 20.21], [-9.79, 4.5, 20.29], [-9.0, 2.78, 20.63], [-9.21, 6.24, 20.84], [-11.52, 4.18, 20.88], [-11.8, 1.07, 21.43], [-6.72, 6.12, 21.92], [-7.05, 3.0, 22.49], [-9.38, 0.92, 22.51], [-9.55, 4.41, 22.75], [-8.78, 2.68, 23.03], [-11.91, 4.62, 23.08], [-8.62, 6.49, 23.15], [-11.62, 0.8, 23.24], [-11.0, 6.67, 23.74], [-11.07, 2.57, 23.77], [-6.84, 0.47, 23.81], [-7.26, 5.08, 24.36], [-8.66, 2.32, 24.88], [-9.01, 6.95, 25.48], [-11.31, 4.88, 25.6], [-11.42, 0.76, 25.57], [-10.74, 6.72, 26.04], [-7.17, 0.86, 25.99], [-10.51, 2.85, 26.07], [-7.03, 4.56, 26.15], [-12.76, 2.87, 26.27], [-12.92, 6.41, 27.08], [-8.71, 4.15, 26.87], [-10.13, 0.26, 27.75], [-7.23, 3.21, 38.1], [-6.25, 0.52, 38.21], [-4.63, 1.03, 35.83], [-7.43, 1.57, 35.85], [-5.83, 2.09, 33.55], [-8.63, 2.63, 33.55], [-7.03, 3.12, 31.25], [-6.04, 0.39, 31.23], [-4.37, 0.98, 29.04], [-7.19, 1.44, 29.08], [-5.42, 5.38, 38.1], [-4.44, 2.69, 38.21], [-2.82, 3.2, 35.83], [-5.62, 3.74, 35.85], [-4.03, 4.26, 33.55], [-6.82, 4.8, 33.55], [-5.23, 5.32, 31.26], [-4.24, 2.65, 31.24], [-2.59, 3.22, 28.97], [-5.46, 3.67, 28.91], [-9.04, 1.04, 38.1], [-8.23, 5.94, 38.21], [-6.61, 6.45, 35.83], [-9.41, 7.0, 35.85], [-7.81, 7.51, 33.55], [-10.44, 0.46, 33.55], [-8.86, 0.94, 31.31], [-8.0, 5.82, 31.21], [-6.37, 6.3, 28.64], [-9.17, 6.84, 28.99], [-12.83, 4.3, 38.1], [-11.84, 1.6, 38.21], [-10.23, 2.11, 35.83], [-13.03, 2.66, 35.85], [-11.43, 3.17, 33.55], [-1.23, 3.72, 33.55], [-12.65, 4.23, 31.25], [-11.66, 1.48, 31.24], [-9.99, 1.82, 29.1], [-12.73, 2.47, 28.97], [-11.02, 6.47, 38.1], [-10.04, 3.77, 38.21], [-8.42, 4.28, 35.83], [-11.22, 4.83, 35.85], [-9.62, 5.34, 33.55], [-12.42, 5.89, 33.55], [-10.83, 6.37, 31.24], [-9.84, 3.67, 31.24], [-8.33, 4.13, 28.82], [-11.06, 4.61, 29.01], [-1.64, 2.13, 38.1], [-0.82, 7.03, 38.21], [-12.21, 7.54, 35.83], [-1.84, 0.49, 35.85], [-0.24, 1.0, 33.55], [-3.04, 1.55, 33.55], [-1.45, 2.13, 31.32], [-0.62, 6.96, 31.22], [-12.03, 7.32, 28.85], [-1.63, 0.55, 29.08], [-3.61, 7.56, 38.1], [-2.63, 4.86, 38.21], [-1.01, 5.37, 35.83], [-3.81, 5.91, 35.85], [-2.22, 6.43, 33.55], [-5.01, 6.97, 33.55], [-3.41, 7.56, 31.32], [-2.4, 4.79, 31.29], [-0.87, 5.35, 28.9], [-3.59, 5.89, 29.18]], "relaxed_positions_A": [[-2.51, 3.93, 6.59], [-4.03, 6.43, 7.62], [-6.34, 4.36, 7.68], [-6.43, 0.14, 7.83], [-5.71, 6.06, 8.25], [-2.18, 0.16, 8.45], [-5.62, 2.3, 8.48], [-2.16, 4.06, 8.27], [-1.37, 2.32, 8.74], [-1.6, 5.82, 9.01], [-3.88, 3.67, 9.03], [-4.15, 0.77, 9.53], [-5.55, 5.78, 10.09], [-5.92, 2.64, 10.6], [-1.69, 0.52, 10.65], [-1.93, 3.99, 10.98], [-1.16, 2.29, 11.23], [-4.25, 4.2, 11.26], [-0.98, 6.06, 11.34], [-4.01, 0.39, 11.37], [-3.36, 6.29, 11.74], [-3.41, 2.11, 11.95], [-5.72, 0.11, 11.99], [-6.17, 4.56, 12.55], [-0.93, 2.01, 13.03], [-1.38, 6.5, 13.57], [-3.69, 4.44, 13.61], [-3.73, 0.3, 13.83], [-3.11, 6.18, 14.16], [-6.1, 0.49, 14.25], [-2.82, 2.39, 14.29], [-5.98, 4.29, 14.38], [-5.18, 2.57, 14.71], [-5.4, 6.04, 14.93], [-1.21, 3.98, 14.97], [-1.49, 0.87, 15.51], [-2.92, 5.91, 15.99], [-3.2, 2.8, 16.53], [-5.51, 0.74, 16.57], [-5.73, 4.2, 16.78], [-4.93, 2.49, 17.12], [-1.59, 4.39, 17.2], [-4.81, 6.29, 17.25], [-1.3, 0.6, 17.33], [-0.67, 6.48, 17.67], [-0.72, 2.34, 17.89], [-3.03, 0.28, 17.92], [-3.48, 4.77, 18.47], [-4.74, 2.22, 18.94], [-5.19, 6.7, 19.49], [-1.0, 4.64, 19.53], [-1.05, 0.51, 19.74], [-0.42, 6.39, 20.08], [-3.41, 0.69, 20.16], [-0.13, 2.59, 20.21], [-3.29, 4.5, 20.29], [-2.5, 2.78, 20.63], [-2.71, 6.24, 20.84], [-5.02, 4.18, 20.88], [-5.3, 1.07, 21.43], [-0.27, 6.09, 21.9], [-0.54, 3.03, 22.48], [-2.84, 0.93, 22.5], [-3.01, 4.42, 22.73], [-2.26, 2.68, 23.07], [-5.41, 4.61, 23.09], [-2.11, 6.49, 23.19], [-5.1, 0.83, 23.24], [-4.47, 6.69, 23.68], [-4.5, 2.58, 23.72], [-0.37, 0.49, 23.82], [-0.74, 5.12, 24.49], [-2.1, 2.41, 24.92], [-2.51, 6.96, 25.58], [-4.67, 4.85, 25.45], [-4.84, 0.81, 25.54], [-4.31, 6.67, 25.93], [-0.61, 0.83, 26.04], [-3.98, 2.85, 26.07], [-0.24, 4.66, 26.23], [-6.23, 2.91, 26.13], [-6.49, 6.45, 26.58], [-1.76, 4.2, 27.37], [-4.46, 7.08, 27.85], [-9.01, 3.93, 6.59], [-10.53, 6.43, 7.62], [-12.84, 4.36, 7.68], [-12.93, 0.14, 7.83], [-12.21, 6.06, 8.25], [-8.68, 0.16, 8.45], [-12.12, 2.3, 8.48], [-8.66, 4.06, 8.27], [-7.87, 2.32, 8.74], [-8.1, 5.82, 9.01], [-10.38, 3.67, 9.03], [-10.65, 0.77, 9.53], [-12.05, 5.78, 10.09], [-12.42, 2.64, 10.6], [-8.19, 0.52, 10.65], [-8.43, 3.99, 10.98], [-7.66, 2.29, 11.23], [-10.75, 4.2, 11.26], [-7.48, 6.06, 11.34], [-10.51, 0.39, 11.37], [-9.86, 6.29, 11.74], [-9.91, 2.11, 11.95], [-12.22, 0.11, 11.99], [-12.67, 4.56, 12.55], [-7.43, 2.01, 13.03], [-7.88, 6.5, 13.57], [-10.19, 4.44, 13.61], [-10.23, 0.3, 13.83], [-9.61, 6.18, 14.16], [-12.6, 0.49, 14.25], [-9.32, 2.39, 14.29], [-12.48, 4.29, 14.38], [-11.68, 2.57, 14.71], [-11.9, 6.04, 14.93], [-7.71, 3.98, 14.97], [-7.99, 0.87, 15.51], [-9.42, 5.91, 15.99], [-9.7, 2.8, 16.53], [-12.01, 0.74, 16.57], [-12.23, 4.2, 16.78], [-11.43, 2.49, 17.12], [-8.09, 4.39, 17.2], [-11.31, 6.29, 17.25], [-7.8, 0.6, 17.33], [-7.17, 6.48, 17.67], [-7.22, 2.34, 17.89], [-9.53, 0.28, 17.92], [-9.98, 4.77, 18.47], [-11.24, 2.22, 18.94], [-11.69, 6.7, 19.49], [-7.5, 4.64, 19.53], [-7.55, 0.51, 19.74], [-6.92, 6.39, 20.08], [-9.91, 0.69, 20.16], [-6.63, 2.59, 20.21], [-9.79, 4.5, 20.29], [-9.0, 2.78, 20.63], [-9.21, 6.24, 20.84], [-11.52, 4.18, 20.88], [-11.8, 1.07, 21.43], [-6.72, 6.13, 21.89], [-7.02, 3.0, 22.46], [-9.3, 0.94, 22.46], [-9.54, 4.38, 22.7], [-8.75, 2.67, 23.04], [-11.88, 4.58, 23.11], [-8.65, 6.48, 23.19], [-11.6, 0.74, 23.25], [-10.97, 6.64, 23.36], [-11.01, 2.52, 23.79], [-6.83, 0.49, 23.79], [-7.27, 5.05, 24.33], [-8.61, 2.34, 24.89], [-9.04, 6.96, 25.47], [-11.19, 4.87, 25.55], [-11.37, 0.57, 25.54], [-10.66, 6.63, 26.36], [-7.18, 0.86, 25.97], [-10.47, 2.75, 26.09], [-7.03, 4.59, 26.14], [-12.7, 2.85, 26.22], [-12.89, 6.47, 27.14], [-8.7, 4.18, 26.87], [-10.16, 0.56, 27.8], [-7.26, 3.37, 38.13], [-6.27, 0.67, 38.24], [-4.66, 1.18, 35.86], [-7.46, 1.73, 35.89], [-5.86, 2.24, 33.58], [-8.66, 2.79, 33.58], [-7.04, 3.24, 31.26], [-6.07, 0.54, 31.26], [-4.44, 1.1, 29.09], [-7.23, 1.56, 29.07], [-5.45, 5.54, 38.13], [-4.47, 2.84, 38.24], [-2.85, 3.35, 35.86], [-5.65, 3.9, 35.89], [-4.05, 4.42, 33.58], [-6.85, 4.96, 33.58], [-5.25, 5.46, 31.27], [-4.26, 2.79, 31.29], [-2.66, 3.37, 29.01], [-5.45, 3.8, 28.94], [-9.07, 1.2, 38.13], [-8.25, 6.1, 38.24], [-6.64, 6.61, 35.86], [-9.44, 7.15, 35.89], [-7.84, 7.67, 33.58], [-10.47, 0.62, 33.58], [-8.86, 1.08, 31.34], [-8.03, 5.96, 31.23], [-6.45, 6.44, 28.64], [-9.21, 7.01, 28.99], [-12.85, 4.46, 38.13], [-11.87, 1.76, 38.24], [-10.25, 2.27, 35.86], [-13.05, 2.81, 35.89], [-11.46, 3.33, 33.58], [-1.25, 3.87, 33.58], [-12.68, 4.38, 31.24], [-11.68, 1.62, 31.31], [-10.06, 2.0, 29.17], [-12.77, 2.58, 29.07], [-11.04, 6.63, 38.13], [-10.06, 3.93, 38.24], [-8.44, 4.44, 35.86], [-11.24, 4.98, 35.89], [-9.65, 5.5, 33.58], [-12.44, 6.04, 33.58], [-10.84, 6.5, 31.27], [-9.85, 3.82, 31.28], [-8.37, 4.27, 28.83], [-11.07, 4.76, 28.98], [-1.66, 2.29, 38.13], [-0.85, 7.19, 38.24], [-12.23, 7.69, 35.86], [-1.86, 0.64, 35.89], [-0.26, 1.16, 33.58], [-3.06, 1.7, 33.58], [-1.48, 2.26, 31.34], [-0.65, 7.11, 31.24], [-12.06, 7.49, 28.92], [-1.68, 0.66, 29.08], [-3.64, 7.71, 38.13], [-2.66, 5.01, 38.24], [-1.04, 5.52, 35.86], [-3.84, 6.07, 35.89], [-2.24, 6.59, 33.58], [-5.04, 7.13, 33.58], [-3.45, 7.69, 31.35], [-2.44, 4.95, 31.29], [-0.96, 5.56, 28.78], [-3.64, 6.03, 29.15]], "largest_force_eV_per_A": 0.061}, "notes_on_the_results": {"warnings": ["The joined cell has rearranged, moving an atom of O in YNbO₄ by 1.8 Å, and another search could end elsewhere."]}, "run_times": ["structure search with the learned potential PET-MAD and D3 (238 atoms): 543 s on 16 vCPUs (Intel Xeon).", "r²SCAN+rVV10 potentials and edges of a bulk crystal in our DFT code (12 atoms): 5 s on 16 vCPUs (AMD EPYC).", "HSE06 band edges of a bulk crystal in our DFT code (12 atoms): 24 s on 16 vCPUs (Intel Xeon).", "r²SCAN+rVV10 relaxation of a slab in our DFT code, 3 runs (70 to 238 atoms): 63 to 2,233 s each on 16 vCPUs (AMD EPYC, Intel Xeon).", "r²SCAN+rVV10 single point of a slab in our DFT code (238 atoms): 365 s on 60 vCPUs (AMD EPYC).", "r²SCAN+rVV10 single point of a slab in our DFT code, 2 runs (70 to 168 atoms): 63 to 288 s each on 16 vCPUs (AMD EPYC, Intel Xeon)."]}